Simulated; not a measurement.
{"formula": "Lu4Hf3O12", "space_group": "P-1", "property": "lattice thermal conductivity", "of": {"temperature_K": 300}, "method": {"name": "the phonons' Boltzmann equation with three-phonon, four-phonon and isotope scattering, and wave-like tunnelling between branches, on forces from r²SCAN", "program": "The DFT code, phono3py 4.13 and FourPhonon 1.3, with our own scripts for the force constants", "known_error": "In our test of r²SCAN near 300 K on 44 crystals that are bonded in three dimensions, it lay typically 13% above single crystals' measured values and 50% above polycrystals', and one in ten was off by a factor of 2."}, "notes": ["The crystal is taken as perfectly ordered, and any mixing of its elements on one kind of site, as in a solid solution, would usually lower the conductivity, and greatly if their masses differ widely.", "The conductivity is a mean over directions, for the perfect lattice as it is at 0 K, whether or not that survives to this temperature.", "The force constants were fitted to the forces in 142 randomly displaced supercells, with Born charges found by perturbation theory with r²SCAN.", "The strongest bonds set the cubic forces' share, which says little of a loosely held atom.", "The carriers' medians are weighted by the heat that each mode carries, and that of the free path needn't be the product of the other two. These medians follow whichever modes still carry the heat, so more scattering can raise them.", "Branches are counted from the lowest at each wavevector.", "The phonons' mesh has 343 wavevectors, and a listed mode's share of the heat is that of all its equivalent wavevectors together. The modes nearest Γ also stand for the longer waves that the mesh misses, so their shares, and those of the lowest frequencies, depend on the mesh.", "Tunnelling between branches is in the conductivity, and is left out of the shares of the heat and of the medians.", "An element's sites are numbered in the order in which the structure lists them.", "Wavevectors q are in the reciprocal axes of the conventional cell.", "The values leave out spin–orbit coupling.", "The remaining notes are on the crystal's structure and ground state.", "The gap in r²SCAN is typically 20 to 30% too narrow, by our tests.", "With spin–orbit coupling a gap in r²SCAN is usually too narrow, so it needn't be nearer the real one than the gap without."], "structure": {"cell": {"a": 6.237, "b": 6.259, "c": 6.438, "alpha": 99.86, "beta": 98.75, "gamma": 99.48}, "sites": [["Lu", "2i", 0.3063, 0.1349, 0.6112], ["Lu", "2i", 0.3882, 0.6986, 0.8662], ["Hf", "1a", 0, 0, 0], ["Hf", "2i", 0.1509, 0.6039, 0.3291], ["O", "2i", 0.0284, 0.6771, 0.8864], ["O", "2i", 0.0822, 0.9185, 0.3075], ["O", "2i", 0.1721, 0.4267, 0.5736], ["O", "2i", 0.3157, 0.0699, 0.941], ["O", "2i", 0.4142, 0.5812, 0.1787], ["O", "2i", 0.4149, 0.8116, 0.5681]], "relaxed_in": "r²SCAN", "starting_structure": "a guess, made by putting other elements into another crystal's structure, and relaxing or resizing it with learned potentials"}, "values": {"conductivity_W_per_m_K": 5.8, "conductivity_by_axis_W_per_m_K": {"a": 5.7, "b": 6.4, "c": 4.9}, "principal_conductivities_W_per_m_K": [4.8, 5.8, 6.7], "isotopically_pure_conductivity_W_per_m_K": 5.8, "conductivity_in_100_nm_grains_W_per_m_K": 3.6, "conductivity_by_axis_within_one_100_nm_grain_W_per_m_K": {"a": 3.5, "b": 3.9, "c": 3.2}, "frequency_below_which_heat_is_carried_in_100_nm_grains_cm-1": {"50%": 67, "90%": 196}, "percent_of_heat_by_the_lowest_three_branches_in_100_nm_grains": 62, "lattice_thermal_diffusivity_mm2_per_s": 2.2, "isochoric_heat_capacity_MJ_per_m3_K": 2.58, "heat_carriers": {"median_free_path_nm": 64, "median_speed_km_per_s": 2.7, "median_lifetime_ps": 19, "percent_of_heat_capacity_that_carries_half_the_heat": 0.45}, "frequency_below_which_heat_is_carried_cm-1": {"50%": 51, "90%": 142}, "percent_of_heat_by_frequency_cm-1": {"0 to 50": 48, "50 to 100": 33, "100 to 150": 10, "150 to 200": 3, "200 to 250": 1, "250 to 300": 1, "over 300": 5}, "percent_of_heat_by_branch": {"1": 22, "2": 32, "3": 23, "4": 2, "5": 2, "6": 1, "7 to 57": 19}, "modes_that_carry_the_most_heat": [{"branch": 3, "at": "q = (0, 1/7, 0)", "equivalent_wavevectors": 2, "frequency_cm-1": 44, "speed_km_per_s": 5.5, "lifetime_ps": 34, "percent_of_heat": 3.5}, {"branch": 1, "at": "q = (0, 0, 1/7)", "equivalent_wavevectors": 2, "frequency_cm-1": 23, "speed_km_per_s": 3.0, "lifetime_ps": 110, "percent_of_heat": 3.2}, {"branch": 2, "at": "q = (1/7, 0, 0)", "equivalent_wavevectors": 2, "frequency_cm-1": 25, "speed_km_per_s": 3.1, "lifetime_ps": 84, "percent_of_heat": 2.8}, {"branch": 1, "at": "q = (0, 1/7, 0)", "equivalent_wavevectors": 2, "frequency_cm-1": 25, "speed_km_per_s": 3.0, "lifetime_ps": 90, "percent_of_heat": 2.8}, {"branch": 3, "at": "q = (1/7, 0, 0)", "equivalent_wavevectors": 2, "frequency_cm-1": 43, "speed_km_per_s": 5.2, "lifetime_ps": 29, "percent_of_heat": 2.7}, {"branch": 2, "at": "q = (0, 1/7, 0)", "equivalent_wavevectors": 2, "frequency_cm-1": 26, "speed_km_per_s": 3.2, "lifetime_ps": 72, "percent_of_heat": 2.6}, {"branch": 2, "at": "q = (1/7, 0, −1/7)", "equivalent_wavevectors": 2, "frequency_cm-1": 32, "speed_km_per_s": 3.1, "lifetime_ps": 80, "percent_of_heat": 2.5}, {"branch": 2, "at": "q = (1/7, −1/7, 0)", "equivalent_wavevectors": 2, "frequency_cm-1": 31, "speed_km_per_s": 3.0, "lifetime_ps": 76, "percent_of_heat": 2.3}], "heat_capacity_weighted_anharmonic_linewidth_percent_of_frequency": 2.1, "cubic_forces_at_classical_thermal_displacements_percent_of_harmonic": 14, "four_phonon_percent_of_heat_carrying_phonons_scattering": 5, "tunnelling_percent_of_conductivity": 8}, "ground_state": {"method": "r²SCAN", "program": "dft", "energy_above_hull_meV_per_atom": 0, "magnetic_order": "none"}, "notes_on_the_results": {"notes": ["The direction of the lowest principal value lies 13° from c.", "The conductivity would be 5% higher without four-phonon scattering, and unchanged in the relaxation-time approximation.", "Our own correction for the longest sound waves, which phono3py's mesh samples poorly, gives 17% of the conductivity.", "The grains' walls are taken to scatter every phonon. The conductivity in grains includes 0.47 W/(m K) of tunnelling, which was calculated again with the walls' scattering added to the modes' widths. The values by axis within one grain include tunnelling.", "Tunnelling isn't calculated again for the mean values without four-phonon scattering and with one isotope of each element, but is held at 0.46 W/(m K).", "By the fitted force constants, the lowest optical mode at Γ is 93 cm⁻¹, with 52% of its kinetic energy on Hf (52% on Hf2) and 41% on Lu (32% on Lu2); and the lowest mode of the waves that double the cell, at q = (1/2, 0, 1/2), is 53 cm⁻¹, with 48% of its kinetic energy on Hf (48% on Hf2), 35% on Lu (23% on Lu2 and 12% on Lu1) and 17% on O. A mode can be low because its atoms are heavy, so these shares needn't show which atom is held most loosely.", "A separate calculation of its harmonic spectrum, by frozen waves, found no imaginary mode at its own wavevectors."]}, "run_times": {"this_property": ["Drawing of randomly displaced supercells: 4 s on 4 vCPUs (Intel Xeon).", "r²SCAN single point, 116 runs: from 14 s (76 atoms, 4 k-points) to 47 s (95 atoms, 9 k-points) on 16 vCPUs, summing to 43 min.", "r²SCAN single point, 30 runs: from 17 s (57 atoms, 4 k-points) to 45 s (95 atoms, 2 k-points) on 4 vCPUs (AMD EPYC), summing to 14 min.", "r²SCAN DFPT permittivity and Born charges with their ground state (19 atoms, 48 k-points, further k-points of its own for the field's response): 25 s on 16 vCPUs (AMD EPYC).", "phono3py and FourPhonon, phonon Boltzmann transport with three-phonon scattering and randomly sampled four-phonon processes, after a fit of force constants to given forces (19 atoms, 343 three-phonon q-points): 17 min on 16 vCPUs (Intel Xeon).", "Together these used 17 vCPU-hours."]}}